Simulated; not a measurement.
{"material": "amorphous Si₈₆Ta₁₄ oxide", "family": "silicate, aluminate and oxynitride glasses", "design": {"Al": 0, "Mg": 0, "Sr": 0, "La": 0, "Y": 0, "Sc": 0, "Ta": 14, "Ti": 0, "nitrogen": 0}, "nominal_atomic_percent": {"Si": 28.01, "Ta": 4.56, "O": 67.43}, "method": "One small cell of this glass, which a learned potential quenched from the melt. r²SCAN in the DFT code relaxed the atoms without spin, in a cell whose volume the potential had set, and HSE06 was run on the result. A gap lies between a cell's highest filled and lowest empty levels at Γ, so tail and defect states count. The formation energy is from the elements' crystals and O₂ and N₂ molecules, with no correction. The quench is many orders of magnitude faster than any real melt's, and the glass has no hydrogen or pores, so a deposited film may be denser or lighter. This composition may crystallise or unmix when it is really melted.", "check_against_measurements": "None of these values has been checked against measurements.", "atoms_in_the_cell": {"O": 54, "Si": 22, "Ta": 4}, "shows_crystalline_order": false, "formation_energy_ev_per_atom": -2.916, "r2scan_gap_ev": 4.681, "hse06_gap_ev": 5.831, "relaxation": {"converged": true, "steps": 8, "energy_change_ev": -0.226, "largest_force_left_ev_per_angstrom": 0.056}, "structure_from_the_learned_potential": {"cubic_cell_side_angstrom": 10.743, "positions_angstrom": {"O": [[0.382, 0.128, 10.025], [3.767, 6.307, 5.843], [3.51, 8.968, 3.916], [9.64, 9.907, 2.733], [5.963, 4.245, 10.703], [1.594, 5.048, 10.225], [3.625, 8.291, 1.438], [6.193, 0.268, 10.74], [1.267, 8.604, 2.697], [7.485, 0.884, 5.932], [4.016, 5.922, 9.625], [3.872, 4.973, 1.285], [0.482, 10.179, 7.354], [9.382, 3.959, 7.536], [1.122, 3.144, 8.506], [2.708, 10.427, 0.145], [8.175, 3.342, 5.102], [7.889, 9.372, 4.662], [6.342, 10.262, 8.095], [3.666, 0.974, 4.089], [2.839, 6.414, 3.174], [7.529, 2.203, 1.311], [9.865, 1.46, 8.168], [9.752, 3.963, 0.919], [8.067, 3.461, 9.498], [5.24, 10.025, 5.446], [7.109, 8.57, 9.9], [0.114, 2.846, 6.025], [7.174, 7.976, 6.73], [1.418, 4.453, 2.197], [5.204, 1.687, 2.173], [9.152, 9.756, 8.913], [2.248, 7.823, 10.07], [8.008, 7.974, 2.414], [10.201, 6.327, 2.046], [7.09, 10.532, 2.425], [1.851, 6.311, 8.005], [4.594, 9.106, 9.799], [2.749, 10.306, 6.083], [7.249, 5.473, 7.81], [1.249, 8.179, 5.823], [1.569, 2.244, 0.202], [8.943, 6.041, 5.904], [5.694, 2.512, 4.718], [0.99, 0.4, 1.962], [6.765, 3.005, 7.207], [3.642, 3.603, 3.411], [0.631, 10.394, 4.582], [9.366, 7.815, 0.13], [3.552, 3.41, 9.844], [7.817, 5.761, 1.091], [0.831, 5.301, 5.384], [9.021, 7.243, 8.366], [9.961, 4.212, 3.506]], "Si": [[8.668, 8.335, 9.519], [4.42, 4.623, 10.55], [3.766, 10.281, 4.821], [1.217, 9.794, 5.978], [2.794, 8.022, 2.804], [6.484, 0.944, 1.462], [6.054, 9.788, 9.637], [8.094, 6.705, 7.134], [3.288, 8.919, 10.721], [1.42, 0.636, 0.415], [10.378, 10.735, 8.62], [2.425, 6.299, 9.512], [8.842, 6.988, 1.435], [1.915, 3.446, 9.906], [0.468, 10.004, 3.0], [10.571, 4.737, 2.099], [2.937, 4.852, 2.577], [10.577, 2.777, 7.605], [6.998, 2.415, 5.688], [8.139, 9.457, 3.073], [7.77, 3.966, 8.01], [4.555, 2.241, 3.575]], "Ta": [[7.819, 3.905, 0.531], [6.861, 9.838, 6.255], [2.052, 6.493, 6.148], [9.814, 4.382, 5.345]]}}, "structure_relaxed_by_dft": {"cubic_cell_side_angstrom": 10.743, "positions_angstrom": {"O": [[0.361, 0.088, 10.007], [3.561, 6.517, 5.806], [3.485, 8.946, 3.959], [9.658, 9.872, 2.738], [5.963, 4.209, 0.029], [1.625, 4.987, 10.261], [3.687, 8.326, 1.48], [6.144, 0.275, 10.739], [1.302, 8.608, 2.675], [7.497, 0.871, 5.949], [4.035, 5.896, 9.68], [3.829, 4.858, 1.279], [0.476, 10.367, 7.296], [9.4, 4.003, 7.524], [1.139, 3.138, 8.478], [2.695, 10.396, 0.14], [8.18, 3.349, 5.152], [7.831, 9.366, 4.621], [6.285, 10.249, 8.089], [3.679, 0.939, 4.108], [2.853, 6.397, 3.122], [7.521, 2.205, 1.283], [9.804, 1.522, 8.233], [9.748, 3.915, 0.97], [8.083, 3.505, 9.478], [5.239, 10.001, 5.465], [7.132, 8.621, 9.909], [0.081, 2.798, 6.02], [7.22, 7.988, 6.741], [1.405, 4.417, 2.268], [5.219, 1.674, 2.208], [9.144, 9.753, 8.783], [2.264, 7.778, 10.166], [8.041, 7.943, 2.39], [10.249, 6.335, 1.94], [7.125, 10.512, 2.364], [1.842, 6.308, 8.1], [4.596, 9.073, 9.811], [2.759, 10.289, 6.116], [7.23, 5.477, 7.757], [1.09, 8.25, 5.89], [1.595, 2.204, 0.156], [8.987, 6.049, 5.92], [5.712, 2.475, 4.744], [0.965, 0.398, 1.924], [6.781, 2.969, 7.239], [3.652, 3.585, 3.463], [0.697, 10.445, 4.533], [9.409, 7.932, 0.112], [3.583, 3.37, 9.794], [7.898, 5.797, 0.93], [0.847, 5.232, 5.412], [9.012, 7.207, 8.402], [9.884, 4.316, 3.494]], "Si": [[8.672, 8.364, 9.489], [4.425, 4.565, 10.555], [3.765, 10.252, 4.854], [1.209, 9.858, 5.959], [2.824, 8.01, 2.815], [6.484, 0.947, 1.452], [6.036, 9.795, 9.634], [8.115, 6.707, 7.133], [3.307, 8.9, 0.014], [1.409, 0.605, 0.384], [10.355, 0.041, 8.592], [2.446, 6.268, 9.588], [8.887, 7.021, 1.361], [1.953, 3.408, 9.87], [0.488, 9.998, 2.978], [10.577, 4.748, 2.097], [2.941, 4.818, 2.603], [10.566, 2.793, 7.607], [7.013, 2.401, 5.715], [8.14, 9.43, 3.048], [7.784, 3.988, 7.971], [4.563, 2.219, 3.612]], "Ta": [[7.838, 3.913, 0.502], [6.869, 9.837, 6.255], [1.89, 6.561, 6.245], [9.835, 4.377, 5.339]]}}, "run_times": ["a learned potential's quench at 7 K/ps in LAMMPS, 4 melts to a run, 4 runs (399 atoms): 4,587 to 4,644 s each on 4 vCPUs (Intel Xeon).", "a learned potential's quench of 6 small cells in LAMMPS (80 atoms): 225 s on 4 vCPUs (AMD EPYC).", "r²SCAN relaxation, 6 runs (79 to 83 atoms): 28 to 91 s each on 16 vCPUs (AMD EPYC, Intel Xeon).", "r²SCAN single point, 6 runs (79 to 83 atoms): 7 to 15 s each on 16 vCPUs (AMD EPYC, Intel Xeon).", "HSE06 single point, 6 runs (79 to 83 atoms): 14 to 25 s each on 16 vCPUs (AMD EPYC, Intel Xeon)."]}